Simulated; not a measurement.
{"property": "energy of slip along a plane", "host": "MoSi2", "host_structure": "C11b", "slip": "slip by 1/2[1 -1 1] on (1 1 0)", "condition": "−3% of normal strain", "series": ["The slip by 1/2[1 -1 1] on (1 1 0) in C11b MoSi2, by normal strain"], "definition": "It's the generalised stacking-fault energy: the excess over the perfect crystal, for each unit of area, as the crystal above a plane slips on that below. Its highest value is the unstable fault energy, and isn't a dislocation's Peierls barrier. On the straight path the atoms and the cell relax only along the normal. Its second half mirrors its first. On the free path they also relax sideways, at right angles to the vector. No atom relaxes along the vector, and the plane keeps its smallest cell, so a lower route may exist. Where the plane has unlike gaps between its layers of atoms, the curve is for one of them, which the structure shows. The strain lies along the normal, with the plane's lattice held. Every functional's energy is at r²SCAN's constant normal stress, and counts the work done against that, which is most of the strain's effect, so their agreement on it says little.", "method": "r²SCAN, with plane waves and PAW, in a leaning periodic cell of 30 atoms with no vacuum, and one slip plane in its 22 Å. The learned potential PET-MAD mapped 187 shifts, up to 1.6 Å to either side of the straight path, in the unstrained neutral crystal. Its lowest route gave the free path's starts. The plane waves faded out smoothly about a cutoff of 450 eV, with Gaussian smearing of 0.2 eV, and energies are taken to zero width. It was relaxed on 7×7×2 k-points, and its energy is on 13×13×2. The DFT code's search for lower electronic states ran on each final structure, and included magnetic ones. PBEsol, RPBE and LDA repeated the highest points as single points on r²SCAN's structures, at 300, 300 and 300 eV. The structures were scaled by 0.998 for PBEsol, 1.010 for RPBE and 0.993 for LDA, which brings the pure host to that functional's own volume. There is no spin–orbit coupling, and no vibration or temperature. Neighbours are listed out to 3.14 Å, or to 1.22 times the nearest one's distance if that is more.", "known_errors": "The energy of slip hasn't been checked against measurements. Cells half as long again moved six curves' tops by 0.3% on average. A search on a wider grid, with about four times the points, found no lower unbroken path for any of 20 curves drawn at random. The effect of strain or of carriers hasn't been checked against measurements.", "geometry_r2SCAN": {"vector_in_the_printed_cells_ang": [-2.248, -3.918, 0.0], "its_length_ang": 4.518, "gap_between_the_atomic_planes_ang": 2.196}, "straight_path": {"highest_energy_mJ_per_m2": {"r2SCAN": 2767, "PBEsol": 2608, "RPBE": 2440, "LDA": 2639}, "agreement": "The methods agree on the sign. They span 327, or 13% of their mean size.", "its_share_of_the_vector": 0.25, "steepest_slope_r2SCAN_GPa": 38.27, "curve_r2SCAN": {"share_of_the_vector": [0.062, 0.125, 0.188, 0.25, 0.312, 0.375, 0.438, 0.5], "energy_mJ_per_m2": [334, 1166, 2127, 2767, 2516, 1551, 601, 219], "restoring_stress_GPa": [22.5, 33.94, 31.16, 7.81, -23.91, -37.78, -25.67, 0.0], "expansion_along_the_normal_ang": [0.02, 0.08, 0.13, 0.14, 0.11, 0.02, -0.06, -0.09], "shortest_distance_across_the_plane_ang": ["Si–Mo 2.47", "Mo–Si 2.46", "Mo–Si 2.48", "Si–Si 2.46", "Si–Si 2.43", "Si–Si 2.41", "Si–Si 2.42", "Si–Si 2.51"]}, "at_the_highest_point_r2SCAN": {"on_the_coarser_mesh_mJ_per_m2": 2766, "nearest_inequivalent_atoms": [{"element": "Mo", "height_ang": -1.21, "neighbours_ang": "3 Si at 2.504, 4 Si at 2.607, 2 Si at 2.618, 1 Mo at 3.117, 2 Mo at 3.126", "bader_charge_e": 0.14}, {"element": "Si", "height_ang": 1.18, "neighbours_ang": "1 Si at 2.462, 1 Mo at 2.535, 1 Si at 2.543, 1 Si at 2.583, 2 Mo at 2.607, 1 Mo at 2.618, 2 Si at 2.624, 1 Si at 3.092, 2 Si at 3.138", "bader_charge_e": -0.04}, {"element": "Si", "height_ang": 1.2, "neighbours_ang": "1 Mo at 2.504, 1 Mo at 2.517, 1 Si at 2.527, 1 Si at 2.583, 2 Mo at 2.607, 1 Mo at 2.618, 2 Si at 2.624, 1 Si at 3.092, 2 Si at 3.122", "bader_charge_e": -0.12}, {"element": "Si", "height_ang": 3.35, "neighbours_ang": "1 Mo at 2.503, 1 Si at 2.543, 1 Mo at 2.557, 1 Si at 2.574, 1 Si at 2.583, 2 Mo at 2.607, 1 Mo at 2.618, 2 Si at 2.624, 2 Si at 3.122", "bader_charge_e": -0.05}, {"element": "Si", "height_ang": 3.35, "neighbours_ang": "1 Mo at 2.504, 1 Si at 2.527, 1 Mo at 2.556, 1 Si at 2.571, 1 Si at 2.583, 2 Mo at 2.607, 1 Mo at 2.618, 2 Si at 2.624, 2 Si at 3.138", "bader_charge_e": -0.06}, {"element": "Mo", "height_ang": 3.36, "neighbours_ang": "1 Si at 2.517, 1 Si at 2.535, 2 Si at 2.546, 4 Si at 2.607, 2 Si at 2.618, 2 Mo at 3.126", "bader_charge_e": 0.12}], "cell_ang": [[4.517, 0.0, 0.0], [2.248, 3.918, 0.0], [-0.562, -0.98, 22.103]], "atoms_ang": ["Mo 3.383 1.959 1.055", "Si 1.118 0.647 1.055", "Si 5.648 3.271 1.055", "Mo 0.000 0.000 3.250", "Si 4.501 2.606 3.251", "Si 2.265 1.312 3.252", "Mo 3.383 1.959 5.446", "Si 1.118 0.647 5.447", "Si 5.648 3.271 5.448", "Mo 0.000 0.000 7.642", "Si 4.501 2.606 7.651", "Si 2.265 1.312 7.653", "Mo 3.383 1.959 9.796", "Si 1.118 0.647 9.823", "Si 5.648 3.271 9.802", "Mo 1.686 2.939 12.221", "Si 3.939 1.627 12.215", "Si 1.703 0.332 12.194", "Mo 2.821 0.980 14.376", "Si 0.556 -0.332 14.365", "Si 5.086 2.291 14.366", "Mo 1.686 2.939 16.572", "Si 3.939 1.627 16.569", "Si 1.703 0.332 16.570", "Mo 2.821 0.980 18.767", "Si 0.556 -0.332 18.765", "Si 5.086 2.291 18.766", "Mo 1.686 2.939 20.962", "Si 3.939 1.627 20.962", "Si 1.703 0.332 20.962"]}}, "free_path": {"highest_energy_mJ_per_m2": {"r2SCAN": 2356, "PBEsol": 2203, "RPBE": 2081, "LDA": 2250}, "agreement": "The methods agree on the sign. They span 275, or 12% of their mean size.", "its_share_of_the_vector": 0.28, "curve_r2SCAN": {"share_of_the_vector": [0.062, 0.125, 0.188, 0.25, 0.28, 0.312, 0.375, 0.438, 0.5, 0.562, 0.625, 0.688, 0.75, 0.812, 0.875, 0.938], "energy_mJ_per_m2": [320, 1120, 1970, 2324, 2356, 2270, 1478, 559, 197, 559, 1478, 2270, 2324, 1970, 1120, 320], "restoring_stress_GPa": [21.63, 32.43, 21.89, 5.07, -1.12, -12.11, -36.21, -24.53, 0.0, 24.53, 36.21, 12.1, -5.07, -22.01, -32.43, -21.61], "expansion_along_the_normal_ang": [0.02, 0.06, 0.07, 0.06, 0.05, 0.04, -0.01, -0.07, -0.09, -0.07, -0.01, 0.04, 0.06, 0.07, 0.06, 0.02], "move_to_the_side_ang": [0.06, 0.13, 0.36, 0.55, 0.55, 0.46, 0.14, 0.06, 0.0, -0.06, -0.14, -0.46, -0.55, -0.36, -0.13, -0.06], "shortest_distance_across_the_plane_ang": ["Si–Mo 2.48", "Si–Mo 2.48", "Si–Si 2.54", "Si–Si 2.58", "Si–Si 2.56", "Si–Si 2.50", "Si–Si 2.43", "Si–Si 2.43", "Si–Si 2.49", "Si–Si 2.43", "Si–Si 2.43", "Si–Si 2.50", "Si–Si 2.58", "Si–Si 2.54", "Si–Mo 2.48", "Mo–Si 2.48"]}, "at_the_highest_point_r2SCAN": {"on_the_coarser_mesh_mJ_per_m2": 2352, "nearest_inequivalent_atoms": [{"element": "Si", "height_ang": -1.15, "neighbours_ang": "1 Mo at 2.551, 1 Si at 2.561, 1 Si at 2.573, 1 Si at 2.584, 1 Mo at 2.588, 1 Si at 2.614, 1 Mo at 2.618, 2 Si at 2.623, 1 Mo at 2.629, 1 Si at 3.140", "bader_charge_e": -0.05}, {"element": "Si", "height_ang": -1.15, "neighbours_ang": "1 Mo at 2.561, 1 Si at 2.564, 1 Si at 2.584, 1 Mo at 2.597, 1 Mo at 2.608, 1 Mo at 2.613, 1 Si at 2.615, 2 Si at 2.623, 1 Mo at 2.630, 1 Si at 3.064", "bader_charge_e": -0.13}, {"element": "Si", "height_ang": 1.07, "neighbours_ang": "1 Mo at 2.561, 1 Si at 2.564, 1 Si at 2.584, 1 Mo at 2.597, 1 Mo at 2.608, 1 Mo at 2.613, 1 Si at 2.614, 2 Si at 2.623, 1 Mo at 2.630, 1 Si at 3.064", "bader_charge_e": -0.13}, {"element": "Si", "height_ang": 1.07, "neighbours_ang": "1 Mo at 2.551, 1 Si at 2.561, 1 Si at 2.573, 1 Si at 2.584, 1 Mo at 2.588, 1 Si at 2.615, 1 Mo at 2.618, 2 Si at 2.623, 1 Mo at 2.629, 1 Si at 3.140", "bader_charge_e": -0.05}, {"element": "Mo", "height_ang": 1.15, "neighbours_ang": "2 Si at 2.488, 1 Si at 2.588, 1 Si at 2.597, 1 Si at 2.608, 1 Si at 2.613, 1 Si at 2.618, 2 Si at 2.630, 1 Mo at 2.772, 1 Mo at 3.103, 1 Mo at 3.108", "bader_charge_e": 0.14}, {"element": "Mo", "height_ang": 3.28, "neighbours_ang": "1 Si at 2.544, 2 Si at 2.550, 1 Si at 2.561, 2 Si at 2.602, 2 Si at 2.611, 2 Si at 2.618, 1 Mo at 3.103, 1 Mo at 3.108", "bader_charge_e": 0.14}], "cell_ang": [[4.517, 0.0, 0.0], [2.248, 3.918, 0.0], [-0.152, -1.371, 22.012]], "atoms_ang": ["Mo 3.365 1.969 1.131", "Si 1.099 0.658 1.133", "Si 5.630 3.281 1.133", "Mo 4.499 0.011 3.327", "Si 4.482 2.617 3.329", "Si 2.247 1.322 3.329", "Mo 3.364 1.970 5.520", "Si 1.100 0.657 5.525", "Si 5.631 3.281 5.528", "Mo 4.495 0.013 7.722", "Si 4.490 2.612 7.723", "Si 2.239 1.327 7.724", "Mo 3.364 1.970 9.848", "Si 1.081 0.668 9.926", "Si 5.610 3.293 9.928", "Mo 2.079 2.557 12.233", "Si 4.350 1.234 12.152", "Si 2.113 -0.059 12.154", "Mo 3.217 0.596 14.358", "Si 0.955 -0.718 14.356", "Si 5.470 1.915 14.357", "Mo 2.079 2.557 16.560", "Si 4.330 1.246 16.552", "Si 2.094 -0.049 16.555", "Mo 3.213 0.598 18.753", "Si 0.948 -0.713 18.751", "Si 5.478 1.910 18.752", "Mo 2.078 2.558 20.948", "Si 4.330 1.246 20.948", "Si 2.095 -0.049 20.947"]}}, "perfect_crystal_r2SCAN": {"space_group": "I4/mmm (139)", "unstrained_cell_to_which_the_indices_refer": {"a_ang": 3.202, "b_ang": 3.202, "c_ang": 7.818, "alpha": 90.0, "beta": 90.0, "gamma": 90.0}, "bulk_modulus_at_fixed_shape_and_sites_GPa": 222, "stress_xx_yy_zz_GPa_tension_positive": [-3.0, -2.3, -15.8], "atoms": [{"element": "Mo", "neighbours_ang": "4 Si at 2.548, 4 Si at 2.607, 2 Si at 2.618", "bader_charge_e": 0.11}, {"element": "Si", "neighbours_ang": "2 Mo at 2.548, 2 Si at 2.565, 1 Si at 2.583, 2 Mo at 2.607, 1 Mo at 2.618, 2 Si at 2.624", "bader_charge_e": -0.05}]}, "run_times": ["r²SCAN relaxation of the perfect crystal, in the DFT code (3 atoms): 56 s on 8 vCPUs (AMD EPYC).", "a search of paths of slip on the learned potential PET-MAD (18 atoms): 36 s on 16 vCPUs (Intel Xeon).", "r²SCAN single points of the perfect crystal, in the DFT code (30 atoms): 240 s on 8 vCPUs (Intel Xeon).", "r²SCAN relaxations and single points along a slip, in the DFT code, 25 runs (30 atoms): 244 to 751 s each on 16 vCPUs (AMD EPYC, AMD EPYC 9755, Intel Xeon, Intel Xeon 6975P-C).", "PBEsol search for the perfect crystal's volume, in the DFT code (3 atoms): 12 s on 8 vCPUs (AMD EPYC).", "PBEsol single points on r²SCAN's structures, in the DFT code (30 atoms): 267 s on 16 vCPUs (Intel Xeon 6975P-C).", "RPBE search for the perfect crystal's volume, in the DFT code (3 atoms): 15 s on 8 vCPUs (AMD EPYC).", "RPBE single points on r²SCAN's structures, in the DFT code (30 atoms): 137 s on 16 vCPUs (AMD EPYC).", "LDA search for the perfect crystal's volume, in the DFT code (3 atoms): 12 s on 8 vCPUs (AMD EPYC).", "LDA single points on r²SCAN's structures, in the DFT code (30 atoms): 241 s on 16 vCPUs (Intel Xeon 6975P-C)."]}